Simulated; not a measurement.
{"reaction": "NbCl5 + SiCl3 → NbCl4 + SiCl4", "what": "Abstraction in the gas: SiCl3 takes Cl from Nb.", "about": "One reaction of two uncharged molecules in the gas. The first is a precursor for atomic layer or chemical vapour deposition, a fragment of one or the product of its earlier exchanges, and the other a co-reactant, etchant, by-product or radical that it may meet. Such reactions run where doses overlap, and are only analogues of those on a surface. The reaction was listed by rule, so the same pair may react faster in another way, and its molecules may never have been made. Each is taken as a monomer, though some, such as BH3 and many of Al's, dimerise. Formulas show which atoms are joined, and no multiple bonds.", "method": {"program": "PySCF 2.15.1, in Gaussian basis sets with density fitting. Elements beyond Kr have scalar-relativistic core potentials, and lighter ones no relativity.", "search": "The learned potential OrbMol-v2 searched each molecule's shapes, conformers and spins. It sought the path from random guesses with the bonds half made, and by drawing the free molecules together, and followed each saddle down on both sides. Isomers of one complex are taken to interconvert freely.", "structures": "The lowest few forms of each molecule and the lowest path's saddles were relaxed in ωB97X-D3(BJ), in def2-TZVP with def2-SVP on C and H. So were that path's intermediates, and the reactants' complex and the deepest one where the potential binds them by over 34 kJ/mol, in one whole spin. That functional also gave the harmonic vibrations (by finite differences), the dipoles, the Mayer bond orders and the Hirshfeld charges, whose free atoms are spherical, spin-restricted Hartree–Fock ones.", "energies": "Single points on those structures in def2-TZVPD, with no counterpoise correction. ωB97M-V is the main method, and each molecule has the spin that is lowest in it. Open shells are unrestricted, and so is a singlet saddle, pair's complex or molecule with a partly filled d shell, where ωB97X-D3(BJ) finds that lower. Those states were tested for stability only in that functional, from which the others start. The d⁰ molecules of Cr, Ru and Os were tested too, unless a doubt says otherwise, but are taken as open shells only where all four functionals prefer that by 8 kJ/mol or more, since exact exchange favours it. Other singlet molecules are restricted and untested. r²SCAN has no exact exchange, and usually puts barriers too low. Spin–orbit coupling is left out, but for the levels of free O, OH and halogen atoms, which are from separate first-order PBE0 runs in our DFT code.", "CCSD(T)": "On restricted Hartree–Fock orbitals with a frozen core, in def2-TZVPP, plus MP2's change on going to def2-QZVPP. It isn't extrapolated to a complete basis. Transition metals' outer s and p shells, and the d shells of Ga to Br and In to I, are correlated in these valence bases with no counterpoise correction, which overbinds their saddles and complexes (by up to 26 kJ/mol, or 39%, in a few tests in MP2).", "thermal_terms": "Ideal gases at 1 bar, of rigid rotors with unscaled harmonic vibrations, each in one conformer. The entropy of modes under about 100 cm⁻¹ is damped by Grimme's formula. All the methods share these terms.", "rates": "Transition-state theory from the free reactants over each saddle, with Eckart's tunnelling. That is in series with their meeting, as hard spheres 5 Å across, and with the products' parting, by detailed balance with such a meeting (or for a single product, with its falling apart at kT/h). They're forward rates, in the limit of high pressure, with any complex in a steady state. An error of 10 kJ/mol changes one eightfold at 300 °C. The shared entropies' error can be tenfold too, and isn't in the spread."}, "known_errors": ["Against measurements on small molecules, ωB97M-V missed three of our five marks. Its reaction enthalpies are off by 7 kJ/mol on average (8%) in 27 cases with no transition metal, which passed, and by 20 (24%) in 14 with one, which missed. Its 16 rates of abstraction are off threefold on average, which passed. Its 12 other rates are off twentyfold, and their changes between like cases by 106%, which missed. The worst are its only two of transition metals: Ti(NMe2)4 with NH3 is ten million times too slow, for no known reason, and Fe(CO)4 with H2, which changes spin, 20,000 times too fast. Its 20 activation energies are off by 7 kJ/mol (42%), which missed. In that order CCSD(T), which lacks that Ti case, is off by 6%, 16%, elevenfold, eightfold and 21%. Four more cases have no calculated rate. Nearly all the rates are of silanes and germanes, and none is of Mo, W, Ru, Rh or Ir, nor of an exchange between centres, a silylation, an addition to an oxo or a transfer of O.", "In 47 random cases with a rate, most of them small, a separate search from other random starts gave one over ten times higher in 1 (2%), by 300,000 times, and over ten times lower in 2.", "DFT refines only the potential's lowest saddle for a stage, unless that fails. "], "molecules": {"NbCl5": {"spin": "singlet", "reacting_bonds": ["Nb–Cl 2.30 Å, order 1.13"], "charges_e": ["Nb +0.74"], "dipole_D": 0.02, "symmetry_number": 6}, "SiCl3": {"spin": "doublet", "dipole_D": 0.59, "symmetry_number": 3}, "NbCl4": {"spin": "doublet", "charges_e": ["Nb +0.67"], "dipole_D": 0.01, "symmetry_number": 4}, "SiCl4": {"spin": "singlet", "reacting_bonds": ["Si–Cl 2.02 Å, order 1.25"], "charges_e": ["Si +0.34"], "dipole_D": 0.01, "symmetry_number": 12}}, "reaction_enthalpy_at_298_K_kJ_mol": {"ωB97M-V": -200.5, "PW6B95-D3(BJ)": -168.2, "PBE0-D3(BJ)": -165.1, "r²SCAN-D4": -137.3, "CCSD(T)": -177.9, "range": "63.2 kJ/mol, 37% of their mean size", "signs": "agree"}, "of_which_zero_point_kJ_mol": 1.3, "reaction_entropy_at_298_K_J_mol_K": -3.0, "ωB97M-V_reaction_free_energy_at_1_bar_kJ_mol": {"100 °C": -199.2, "200 °C": -198.5, "300 °C": -197.7, "400 °C": -196.9}, "paths": [{"whole_spin": "doublet", "tries": 80, "path": "The lowest found. A lower one may exist.", "stages": [{"no_barrier": "On the potential the free reactants can fall together into the products' complex with no barrier. ωB97X-D3(BJ) single points at 19 places on that approach, from +2 to -208 kJ/mol over those molecules in their lowest spins, show none over 4 kJ/mol, though one between two of them wouldn't show, and that functional and basis tend to bind more than ωB97M-V does."}], "lowest_complexes_found": [{"what": "the reactants' complex", "enthalpy_over_the_free_reactants_at_298_K_kJ_mol": {"ωB97M-V": -17.0, "PW6B95-D3(BJ)": -22.0, "PBE0-D3(BJ)": -16.9, "r²SCAN-D4": -12.2, "range": "9.8 kJ/mol, 58% of their mean size", "signs": "agree"}, "entropy_at_298_K_J_mol_K": -158.7, "parting": ["Nb–Cl 2.33 Å, order 1.05"], "forming": ["Si–Cl 3.18 Å, order 0.07"], "other_bonds_between_the_two": ["Nb–Cl 2.86 Å, order 0.34"], "charge_on_the_first_reactants_atoms_e": -0.06, "spin_on_them": 0.1}]}], "rates": {"no_saddle": "The methods enter only by the reaction's free energy, so their agreement says nothing of the rate's error.", "°C": [100, 200, 300, 400], "log10_rate_constant_cm3_per_molecule_and_s": {"hard spheres": [-9.6, -9.6, -9.5, -9.5]}, "ωB97M-V_log10_chance_per_collision": [0.0, 0.0, 0.0, 0.0], "ωB97M-V_limited_at_300_°C_by": "the reactants' meeting, so this is only a ceiling, and the need to line up can make the real rate far lower"}, "run_times": ["search over shapes, conformers and spins, with the learned potential OrbMol-v2, 4 runs (4 to 6 atoms): 10 to 19 s each on 4 vCPUs (AMD EPYC, Intel Xeon).", "ωB97X-D3(BJ) relaxations and vibrations, and single points in four functionals, in PySCF, 2 runs (5 to 6 atoms): 105 to 462 s each on 8 vCPUs (AMD EPYC).", "ωB97X-D3(BJ) relaxations and vibrations, and single points in four functionals, in PySCF (4 atoms): 217 s on 4 vCPUs (AMD EPYC).", "ωB97X-D3(BJ) relaxations and vibrations, and single points in four functionals, in PySCF (5 atoms): 750 s on 16 vCPUs (AMD EPYC).", "search for a reaction's path, with the learned potential OrbMol-v2 (10 atoms): 200 s on 16 vCPUs (AMD EPYC).", "ωB97X-D3(BJ) single points along a path, in PySCF (10 atoms): 4,580 s on 16 vCPUs (AMD EPYC).", "ωB97X-D3(BJ) relaxation of a complex, its vibrations, and single points in four functionals, in PySCF (10 atoms): 4,474 s on 16 vCPUs (AMD EPYC).", "CCSD(T) in a triple-zeta basis, and MP2 in that and a quadruple-zeta one, in PySCF, 2 runs (5 to 6 atoms): 583 to 1,445 s each on 16 vCPUs (AMD EPYC).", "CCSD(T) in a triple-zeta basis, and MP2 in that and a quadruple-zeta one, in PySCF, 2 runs (4 to 5 atoms): 164 to 302 s each on 8 vCPUs (AMD EPYC)."]}